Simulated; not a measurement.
{"property": "segregation of a dopant, solute or vacancy to a planar fault", "host": "SiC", "host_structure": "4H", "fault": "quadruple Shockley stacking fault (4,4) on (0 0 0 1)", "guest": "Sb on a site of Si, at a charge of +1", "series": ["Guests on sites of Si at the quadruple Shockley stacking fault (4,4) on (0 0 0 1) in 4H-SiC"], "definition": "A segregation energy is that of the cell with the guest at a site, less that with it at the reference, 14.2 Å from the fault's middle. A negative one means that the fault binds the guest. The fault's numbers are Zhdanov's, counted towards the Si face. The cell has a uniform background of opposite charge, and no free carriers. The record is for this charge alone, which needn't be the stable one. The fault is polar: in r²SCAN an electron's potential energy steps by −0.251 eV across it, as the height rises towards the cation face. So a positive guest lies 0.251 eV higher anywhere above the fault, until free carriers screen the step. Its energies are shifted to count from the crystal on the other side, with the repeated cell's own field taken out. Every method takes r²SCAN's step, so they agree more than they otherwise would. The perfect crystal has two unlike sites, and the reference is the lower, which is hexagonal. Far from the fault the cubic one lies 0.025 eV higher in r²SCAN, and that much of such a site's energy isn't the fault's doing.", "method": "r²SCAN in VASP 6.6.1, with plane waves and PAW, in a fixed periodic cell of 288 sites, in which the faults lie 30 Å apart and the guest 10.7 Å from its images. The learned potential PET-MAD, which knows no charge, relaxed 24 starts, with the guest or its neighbours pushed off each site. r²SCAN relaxed every atom, from each ideal site, shaken and without symmetry. It took the PAW files C, Si and Sb_GW, and our own optimiser moved the atoms. Any Bader charges are critic2's, on VASP's grid, and any moments are within the PAW spheres. The plane waves had a cutoff of 500 eV, with Gaussian smearing of 0.01 eV, and energies are taken to zero width. The k-mesh was 2×2×1, shifted off Γ. Each final structure was run with and without spin, unless it had closed shells and a gap of over 0.4 eV, and the lower state kept. HSE06 and PBEsol repeated the main sites as single points on r²SCAN's structures, at 500 and 500 eV. The structures were scaled by 1.001 for PBEsol, which brings the pure host to that functional's own volume. HSE06 began from r²SCAN's spin, at the one k-point (¼, ¼, ¼) and with a coarser grid for the orbitals, and its energies add r²SCAN's change from those to its own mesh and grid. There is no spin–orbit coupling, and no vibration or temperature. Neighbours are listed out to 2.30 Å, or to 1.22 times the nearest one's distance if that is more. The clean fault's and the perfect crystal's values are from smaller cells, with their own meshes and cutoffs. VASP's warning BRMIX is harmless where it comes from starting a charged cell with neutral atoms' densities.", "known_errors": "No segregation energy has been checked against a measurement. Wider or longer cells moved ten guests' energies by 0.003 eV (3%) on average, and at most by 0.019. A search with about three times the starts, and harder shakes, changed one of 32 cases drawn at random by over 0.01 eV: an interstitial H, by 0.08. None of those guests had a lone pair. Any checks and tests that are quoted were made in another program, our DFT code, on like cells. On 33 cases in semiconductors, the two programs' segregation energies differed on average by 0.005 eV (2%) in r²SCAN and 0.004 (2%) in HSE06, and at most by 0.04 of 1.5 eV.", "segregation_energy_on_the_site_nearest_the_fault's_middle_eV": {"r2SCAN": 0.129, "HSE06": 0.13, "PBEsol": 0.129}, "agreement": "The methods agree on the sign. They span 0.001, or 1% of their mean size.", "lowest_site_near_the_fault": {"height_ang": -3.46, "segregation_energy_eV": {"r2SCAN": 0.122, "HSE06": 0.118, "PBEsol": 0.117}}, "sites": [{"height_ang": -0.95, "segregation_energy_eV": {"r2SCAN": 0.129, "HSE06": 0.13, "PBEsol": 0.129}, "r2SCAN": {"without_the_guest": {"stacking": "hexagonal", "neighbours_ang": "3 C at 1.885, 1 C at 1.893"}, "neighbours_ang": "3 C at 2.062, 1 C at 2.068", "move_off_the_site_ang": 0.0, "bader_charge_e": 1.7, "gap_on_a_mesh_that_misses_the_band_edges_eV": 2.21}}, {"height_ang": 1.57, "segregation_energy_eV": {"r2SCAN": 0.147, "HSE06": 0.146, "PBEsol": 0.148}, "r2SCAN": {"without_the_guest": {"stacking": "cubic", "neighbours_ang": "4 C at 1.884"}, "neighbours_ang": "3 C at 2.057, 1 C at 2.062", "move_off_the_site_ang": 0.01, "bader_charge_e": 1.7, "gap_on_a_mesh_that_misses_the_band_edges_eV": 2.18}}, {"height_ang": -3.46, "segregation_energy_eV": {"r2SCAN": 0.122, "HSE06": 0.118, "PBEsol": 0.117}, "r2SCAN": {"without_the_guest": {"stacking": "cubic", "neighbours_ang": "4 C at 1.884"}, "neighbours_ang": "4 C at 2.060", "move_off_the_site_ang": 0.0, "bader_charge_e": 1.7, "gap_on_a_mesh_that_misses_the_band_edges_eV": 2.17}}, {"height_ang": 4.09, "segregation_energy_eV": {"r2SCAN": 0.177}, "r2SCAN": {"without_the_guest": {"stacking": "cubic", "neighbours_ang": "3 C at 1.883, 1 C at 1.888"}, "neighbours_ang": "4 C at 2.061", "move_off_the_site_ang": 0.0, "bader_charge_e": 1.7, "gap_on_a_mesh_that_misses_the_band_edges_eV": 2.09}}, {"height_ang": -13.53, "segregation_energy_eV": {"r2SCAN": 0.025}, "r2SCAN": {"without_the_guest": {"stacking": "cubic", "neighbours_ang": "4 C at 1.884"}, "neighbours_ang": "4 C at 2.058", "move_off_the_site_ang": 0.0, "bader_charge_e": 1.7, "gap_on_a_mesh_that_misses_the_band_edges_eV": 2.51}}, {"height_ang": 14.15, "role": "the reference", "stands_at_eV": 0.251, "r2SCAN": {"without_the_guest": {"stacking": "hexagonal", "neighbours_ang": "3 C at 1.885, 1 C at 1.892"}, "neighbours_ang": "3 C at 2.062, 1 C at 2.068", "move_off_the_site_ang": 0.0, "bader_charge_e": 1.7, "gap_on_a_mesh_that_misses_the_band_edges_eV": 2.45}}], "clean_fault_r2SCAN": {"energy_mJ_per_m2": -4.2, "expansion_along_the_normal_ang": -0.015, "volume_for_each_site_ang3": 10.31}, "perfect_crystal_r2SCAN": {"space_group": "P6_3mc (186)", "unstrained_cell_to_which_the_indices_refer": {"a_ang": 3.076, "b_ang": 3.076, "c_ang": 10.071, "alpha": 90.0, "beta": 90.0, "gamma": 120.0}, "bulk_modulus_at_fixed_shape_and_sites_GPa": 228, "unstrained_gap_on_its_own_denser_mesh_eV": 2.61}, "structures_r2SCAN": {"about": "The atoms are those nearest the guest, in Å from it, with z along the fault's normal.", "cell_ang": [[9.228, -5.328, 0.0], [0.0, 10.655, 0.0], [0.0, 0.0, 30.199]], "at_a_height_of_-0.95_ang": ["Sb 0.000 0.000 0.000", "C -1.680 -0.970 -0.698", "C 0.000 1.940 -0.698", "C 1.680 -0.970 -0.698", "C 0.000 0.000 2.068", "Si 1.568 -2.711 -0.001", "Si -1.564 2.714 -0.001", "Si 1.564 2.714 -0.001", "Si 3.133 -0.002 -0.001", "Si -1.569 -2.712 -0.001", "Si -3.133 -0.002 -0.001", "Si -1.571 -0.907 2.573", "Si 0.000 1.815 2.573", "Si 1.572 -0.907 2.573", "Si -1.565 -0.903 -2.583", "Si 0.000 1.807 -2.583", "Si 1.564 -0.903 -2.583"], "at_the_reference": ["Sb 0.000 0.000 0.000", "C -1.680 -0.970 -0.699", "C 1.680 -0.970 -0.699", "C 0.000 1.940 -0.699", "C 0.000 0.000 2.068", "Si 1.564 2.714 -0.001", "Si -1.569 -2.711 -0.001", "Si -3.132 -0.003 -0.001", "Si -1.564 2.714 0.000", "Si 3.133 -0.003 -0.001", "Si 1.569 -2.711 -0.001", "Si -1.571 -0.907 2.573", "Si 1.571 -0.907 2.573", "Si 0.000 1.814 2.573", "Si -1.565 -0.904 -2.583", "Si 1.565 -0.904 -2.583", "Si 0.000 1.807 -2.583"]}, "run_times": ["r²SCAN relaxation of the perfect crystal, in VASP (8 atoms): 614 s on 16 vCPUs (AMD EPYC).", "r²SCAN relaxation of a fault, with single points of it and of the perfect crystal, in VASP, 2 runs (24 to 48 atoms): 314 to 863 s each on 32 vCPUs (AMD EPYC).", "a search of a guest's sites and forms on the learned potential PET-MAD (288 atoms): 143 s on 16 vCPUs (AMD EPYC).", "r²SCAN runs of the wide cell without a guest, in VASP, 2 runs (288 atoms): 993 to 7,071 s each on 32 vCPUs (AMD EPYC).", "r²SCAN relaxation and single point of a guest at one site, in VASP, 6 runs (288 atoms): 4,052 to 7,328 s each on 32 vCPUs (AMD EPYC).", "HSE06 single points on r²SCAN's structures, in VASP, 4 runs (288 atoms): 3,118 to 3,749 s each on 32 vCPUs (AMD EPYC).", "PBEsol search for the perfect crystal's volume, in VASP (8 atoms): 41 s on 16 vCPUs (AMD EPYC).", "PBEsol single points on r²SCAN's structures, in VASP, 4 runs (288 atoms): 425 to 583 s each on 32 vCPUs (AMD EPYC)."]}